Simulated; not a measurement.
{"material": "C2/m NbTe₂(10-1) on Pnma BaI₂(101)", "family": "metals on semiconductors and insulators", "design": {"substrate": "BaI2", "film": "NbTe2", "fit": 1}, "method": "One abrupt interface between two stoichiometric slabs in vacuum, at 0 K, with the film strained to the substrate. Indices are on the axes of each space group's standard setting. Each crystal was relaxed beforehand in r²SCAN+rVV10 in VASP. The learned potential PET-MAD ranked its faces and endings, and with D3 chose the arrangement, and but for magnetic metals and some other magnets set the film's thinning and inner displacements and each slab's far face, which DFT holds as they are. r²SCAN+rVV10 in our DFT code (PAW, 480 eV, dipole correction) relaxed up to 6 Å on each side of the interface, and the same atoms of each slab alone, for up to three pairs of endings. The values are those of the pair with the highest work of separation less the cost of its two cuts, which is the potential's less what the bare slabs gain in DFT. Band edges are those of the unstrained bulk crystals in HSE06, plus any spin–orbit shift from r²SCAN in VASP, lined up by the atoms' potentials in each slab's middle, and followed to the interface along any field there.", "check_against_measurements": {"summary": "The barriers were compared with published measurements on 249 pairs, whatever face was measured and with a pair's two barriers related by its measured gap, and were 0.45 eV off for electrons and 0.53 for holes (root mean square), with the largest misses on wide gaps. Their differences between two substrates under one metal beat predicting none, though for electrons only narrowly without the gaps of over 5 eV, but those between two metals on one substrate didn't: they were 0.44 eV off against 0.38, though 70% of those measured at 0.2 eV or more had the right sign. The works were compared with those of 62 pairs, mostly from liquid drops on ceramics or glass and then raised by 28% (the median by which the solid metals' calculated surface energies exceed their liquids' measured surface tensions), and were 0.76 J/m² too high on average, most of all on nitrides, SiC and diamond, and their differences were worse than predicting none (1.04 against 0.54 J/m²). The dipole is unchecked. Where two metals' barriers were calculated to differ by 0.65 eV or more, the measured difference was typically a third of that, so a ranking of metals is the calculation's, and may not hold in real contacts. The 25 electron barriers that were calculated at 0.6 eV or less, with 1.5 eV or more for holes, were 0.5 eV too low on average. About a fifth of the library was added after this comparison: most of its magnets, ordered alloys and semimetals, every crystal of over 24 atoms, and those with Pr, Nd or a noble gas. Eleven electron barriers with those metals, seven of them Cr's, were then 0.77 eV off, or 0.43 without Cr on BN, which was 2.2 eV too low. Three more were stopped unfinished.", "properties": {"electron barrier": {"bar": "missed, with an error in a change of substrate of 0.63 eV, against a bar of 0.40 and 1.31 for predicting no change", "least_change_taken_as_resolved": "0.65 eV"}, "hole barrier": {"bar": "missed, with an error in a change of substrate of 0.80 eV, against a bar of 0.40 and 1.71 for predicting no change", "least_change_taken_as_resolved": "0.8 eV"}}, "failed": {"a barrier's change between two metals on one substrate": "an error of 0.44 eV, against a bar of 0.40 and 0.38 for predicting no change", "work of separation": "an error in a change of 1.04 J/m², against a bar of 0.45 and 0.54 for predicting no change"}}, "known_limit": "Against measurements of liquid metals on crystals with a gap, this method's works of separation did worse than predicting no change. They are those of ideal, clean faces, and can be many times the measured ones, above all on diamond, SiC and nitrides.", "warnings": ["Nothing tests how far the two crystals would react in time, or whether this interface could be grown. Other faces, endings or oxygen contents can give very different values."], "substrate": {"formula": "BaI2", "space_group": "Pnma", "lattice_lengths_A": [8.895, 5.285, 10.696], "face": "(101)", "cells_in_the_ending": 1, "outer_planes_before_relaxing": "I, Ba at 1.4 Å, I at 2.0 Å, I at 2.6 Å", "on_the_relaxed_bare_face": "each element's outermost atom lies at a depth of 0.0 Å for I and 1.6 Å for Ba", "hse06_gap_eV": 3.9, "r2scan_rvv10_gap_without_spin_orbit_coupling_eV": 3.68, "spin_orbit_coupling_included": true, "bare_ionisation_energy_eV": 6.69, "bare_electron_affinity_eV": 2.79}, "film": {"formula": "NbTe2", "space_group": "C2/m", "lattice_lengths_A": [14.805, 3.678, 9.427], "face": "(10-1)", "cells_in_the_ending": 1, "outer_planes_before_relaxing": "Te, NbTe at 1.4 Å, Te at 2.0 Å, Nb at 2.7 Å", "on_the_relaxed_bare_face": "each element's outermost atom lies at a depth of 0.0 Å for Te and 1.3 Å for Nb", "note": "The lattice lengths are the unstrained crystal's, and the bare levels the strained film's.", "bare_work_function_eV": 4.97}, "fit": "3 cells of NbTe₂(10-1) on 2 of BaI₂(101), with [010] along [010], in 147.0 Å² and 153 atoms; the film is strained by −4.1% and −4.2% in the plane and +4.8% along its normal", "values": {"electron_barrier_eV": 2.48, "hole_barrier_eV": 1.41, "work_of_separation_J_per_m2": 0.27, "shortest_distance_across_A": 3.61, "interface_dipole_eV": -0.31}, "standard_errors": {"work_of_separation_J_per_m2": 0.02, "electron_barrier_eV": 0.23, "hole_barrier_eV": 0.23, "interface_dipole_eV": 0.14, "shortest_distance_across_A": 0.2}, "definitions": {"electron_barrier_eV": "The substrate's conduction edge less the Fermi level.", "hole_barrier_eV": "The Fermi level less the substrate's valence edge.", "work_of_separation_J_per_m2": "The energy to part the interface into two relaxed slabs, with the film still strained.", "shortest_distance_across_A": "The shortest distance between an atom of the substrate and one of the film.", "interface_dipole_eV": "How far joining raises the film's levels against the substrate's, from where a common vacuum level puts them.", "standard_errors": "Rough allowances for tied endings, a field in a slab, charge in r²SCAN's bands or a semimetal's gap on the k-mesh. They aren't statistical, and leave out the method's own error."}, "search": ["the learned potential PET-MAD, with D3's dispersion, relaxed 48 placings of 3 pairs of endings, and has a work of separation of 0.26 J/m² for this one", "BaI₂ ends, before relaxing and in one cell of its face, in I, Ba at 1.4 Å, I at 2.0 Å, I at 2.6 Å", "NbTe₂ ends, before relaxing and in one cell of its face, in Te, NbTe at 1.4 Å, Te at 2.0 Å, Nb at 2.7 Å"], "other_endings": ["in the same DFT with BaI₂ ending in I, Ba at 0.4 Å, I at 1.0 Å, I at 1.6 Å, which ranks 0.03 J/m² behind: electron barrier 2.62 eV, hole barrier 1.28 eV, dipole −0.02 eV and work of separation 0.27 J/m², with a bare ionisation energy of 6.27 eV for BaI₂ and Nb–I nearest across (its joined cell's furthest atom, of I, moved 0.50 Å)", "in the same DFT with BaI₂ ending in I, BaI at 2.3 Å, which ranks 0.03 J/m² behind: electron barrier 2.02 eV, hole barrier 1.88 eV, dipole −0.58 eV and work of separation 0.23 J/m², with a bare ionisation energy of 7.42 eV for BaI₂ and Nb–I nearest across (its joined cell's furthest atom, of Te, moved 0.63 Å)", "another pair of endings ties with the first, in this ranking or in the potential's alone, so its values could have come first"], "bonding": "shortest distance across 3.61 Å (Te–Ba, the film's atom first); contacts within 1.17 times their covalent radii and 0.7 Å of both atoms' shortest: Te–Ba 2.0 per nm² at 3.61–3.84 Å", "structure": {"cell_A": [[10.57, 0.0, 0.0], [0.0, 13.912, 0.0], [0.0, 0.0, 50.4]], "symbols": "I Ba I I I Ba Ba I I I Ba I I Ba I I I Ba Ba I I I Ba I I Ba I I I Ba Ba I I I Ba I I Ba I I I Ba Ba I I I Ba I I Ba I I I Ba Ba I I I Ba I I Ba I I I Ba Ba I I I Ba I Te Nb Te Te Nb Te Te Nb Te Te Nb Te Te Nb Te Te Nb Te Te Nb Te Te Nb Te Te Nb Te Te Nb Te Te Nb Te Te Nb Te Te Nb Te Te Nb Te Te Nb Te Te Nb Te Te Nb Te Te Nb Te Te Nb Te Te Nb Te Te Nb Te Te Nb Te Te Nb Te Te Nb Te Te Nb Te Te Nb Te Te Nb Te", "substrate_atoms": 72, "positions_from_the_learned_potential_A": [[4.0, 1.56, 6.69], [3.97, 4.61, 8.25], [1.32, 6.86, 8.08], [3.96, 10.31, 9.18], [1.33, 2.73, 9.66], [3.95, 13.82, 9.65], [1.32, 8.97, 11.14], [3.97, 5.99, 11.42], [1.31, 12.64, 11.69], [3.97, 1.82, 12.49], [1.32, 3.99, 12.98], [3.96, 9.92, 13.38], [1.32, 7.14, 14.39], [3.96, 13.07, 14.79], [1.32, 1.34, 15.34], [3.96, 4.46, 15.97], [1.32, 11.11, 16.34], [3.96, 8.08, 16.43], [1.32, 3.29, 18.18], [3.96, 0.27, 18.27], [1.32, 6.92, 18.64], [3.96, 10.04, 19.27], [1.32, 12.22, 19.82], [3.96, 4.23, 20.22], [1.32, 1.45, 21.23], [3.96, 7.38, 21.63], [1.32, 9.55, 22.12], [4.0, 12.64, 22.9], [1.36, 5.5, 23.16], [3.97, 2.45, 23.38], [1.32, 11.48, 24.89], [4.03, 8.71, 25.03], [1.31, 1.02, 25.25], [3.79, 4.6, 26.3], [1.32, 6.99, 26.5], [1.38, 10.14, 27.98], [9.29, 1.56, 6.69], [9.25, 4.61, 8.25], [6.61, 6.86, 8.08], [9.25, 10.31, 9.18], [6.61, 2.73, 9.66], [9.23, 13.82, 9.65], [6.6, 8.97, 11.14], [9.25, 5.99, 11.42], [6.6, 12.64, 11.69], [9.25, 1.82, 12.49], [6.61, 3.99, 12.98], [9.25, 9.92, 13.38], [6.61, 7.14, 14.39], [9.25, 13.07, 14.79], [6.61, 1.34, 15.34], [9.25, 4.46, 15.97], [6.61, 11.11, 16.34], [9.25, 8.08, 16.43], [6.61, 3.29, 18.18], [9.25, 0.27, 18.27], [6.61, 6.92, 18.64], [9.25, 10.04, 19.27], [6.61, 12.22, 19.82], [9.25, 4.23, 20.22], [6.61, 1.45, 21.23], [9.25, 7.38, 21.63], [6.61, 9.55, 22.12], [9.21, 12.63, 22.89], [6.57, 5.41, 23.3], [9.23, 2.41, 23.36], [6.6, 11.4, 25.01], [9.2, 8.74, 25.05], [6.62, 1.01, 25.32], [9.42, 4.62, 26.15], [6.62, 6.73, 26.7], [6.56, 9.89, 28.07], [8.53, 11.44, 43.71], [10.29, 9.86, 42.32], [10.29, 0.34, 42.21], [8.53, 7.75, 42.33], [8.52, 12.44, 40.96], [8.52, 3.02, 40.16], [10.28, 10.57, 39.8], [10.28, 0.87, 39.57], [10.29, 6.03, 38.98], [1.48, 13.22, 38.2], [8.53, 4.5, 37.58], [8.52, 8.61, 37.43], [10.29, 2.41, 37.02], [10.28, 6.82, 36.19], [10.29, 11.25, 35.38], [8.53, 5.02, 34.97], [8.53, 9.16, 34.81], [8.53, 0.44, 34.22], [10.29, 7.61, 33.4], [10.28, 12.79, 32.83], [10.28, 3.17, 32.52], [8.52, 10.64, 32.24], [8.51, 1.22, 31.48], [1.46, 5.94, 29.93], [10.26, 13.31, 30.19], [10.24, 3.82, 29.98], [1.46, 2.19, 28.72], [1.48, 11.44, 43.71], [3.24, 9.86, 42.32], [3.24, 0.34, 42.21], [1.48, 7.75, 42.33], [1.48, 12.44, 40.96], [1.48, 3.02, 40.16], [3.24, 10.57, 39.8], [3.24, 0.87, 39.57], [3.24, 6.03, 38.98], [5.0, 13.22, 38.2], [1.48, 4.5, 37.58], [1.48, 8.61, 37.43], [3.24, 2.41, 37.02], [3.24, 6.82, 36.19], [3.24, 11.25, 35.38], [1.48, 5.01, 34.97], [1.48, 9.15, 34.81], [1.48, 0.47, 34.18], [3.24, 7.62, 33.4], [3.24, 12.79, 32.83], [3.24, 3.15, 32.48], [1.47, 10.65, 32.25], [1.42, 1.22, 31.44], [5.04, 5.95, 30.02], [3.24, 13.34, 30.21], [3.28, 3.82, 29.94], [5.05, 2.12, 28.73], [5.0, 11.44, 43.71], [6.77, 9.86, 42.32], [6.76, 0.34, 42.21], [5.0, 7.75, 42.33], [5.0, 12.44, 40.96], [5.0, 3.02, 40.16], [6.76, 10.57, 39.8], [6.76, 0.87, 39.57], [6.77, 6.03, 38.98], [8.52, 13.22, 38.2], [5.0, 4.5, 37.58], [5.0, 8.61, 37.43], [6.76, 2.41, 37.02], [6.76, 6.82, 36.19], [6.76, 11.25, 35.38], [5.0, 5.02, 34.97], [5.0, 9.16, 34.81], [5.0, 0.44, 34.21], [6.77, 7.62, 33.41], [6.77, 12.78, 32.84], [6.77, 3.11, 32.62], [5.0, 10.64, 32.24], [5.06, 1.21, 31.47], [8.48, 5.95, 29.97], [6.78, 13.3, 30.2], [6.76, 3.79, 30.08], [8.49, 2.14, 28.73]], "relaxed_positions_A": [[4.0, 1.56, 6.69], [3.97, 4.61, 8.25], [1.32, 6.86, 8.08], [3.96, 10.31, 9.18], [1.33, 2.73, 9.66], [3.95, 13.82, 9.65], [1.32, 8.97, 11.14], [3.97, 5.99, 11.42], [1.31, 12.64, 11.69], [3.97, 1.82, 12.49], [1.32, 3.99, 12.98], [3.96, 9.92, 13.38], [1.32, 7.14, 14.39], [3.96, 13.07, 14.79], [1.32, 1.34, 15.34], [3.96, 4.46, 15.97], [1.32, 11.11, 16.34], [3.96, 8.08, 16.43], [1.32, 3.29, 18.18], [3.96, 0.27, 18.27], [1.32, 6.92, 18.64], [3.96, 10.04, 19.27], [1.32, 12.22, 19.82], [3.96, 4.23, 20.22], [1.32, 1.45, 21.23], [3.96, 7.38, 21.63], [1.32, 9.54, 22.13], [3.99, 12.63, 22.88], [1.35, 5.49, 23.16], [3.97, 2.44, 23.37], [1.32, 11.47, 24.92], [4.02, 8.69, 25.04], [1.31, 1.0, 25.22], [3.81, 4.57, 26.3], [1.32, 6.96, 26.54], [1.33, 10.1, 28.0], [9.29, 1.56, 6.69], [9.25, 4.61, 8.25], [6.61, 6.86, 8.08], [9.25, 10.31, 9.18], [6.61, 2.73, 9.66], [9.23, 13.82, 9.65], [6.6, 8.97, 11.14], [9.25, 5.99, 11.42], [6.6, 12.64, 11.69], [9.25, 1.82, 12.49], [6.61, 3.99, 12.98], [9.25, 9.92, 13.38], [6.61, 7.14, 14.39], [9.25, 13.07, 14.79], [6.61, 1.34, 15.34], [9.25, 4.46, 15.97], [6.61, 11.11, 16.34], [9.25, 8.08, 16.43], [6.61, 3.29, 18.18], [9.25, 0.27, 18.27], [6.61, 6.92, 18.64], [9.25, 10.04, 19.27], [6.61, 12.22, 19.82], [9.25, 4.23, 20.22], [6.61, 1.45, 21.23], [9.25, 7.38, 21.63], [6.61, 9.54, 22.12], [9.22, 12.62, 22.86], [6.58, 5.41, 23.28], [9.24, 2.41, 23.35], [6.6, 11.4, 25.0], [9.2, 8.71, 25.04], [6.62, 1.01, 25.32], [9.4, 4.57, 26.2], [6.62, 6.74, 26.71], [6.61, 9.91, 28.06], [8.52, 11.48, 43.72], [10.28, 9.9, 42.33], [10.28, 0.38, 42.22], [8.52, 7.79, 42.33], [8.52, 12.49, 40.97], [8.52, 3.06, 40.17], [10.28, 10.61, 39.8], [10.28, 0.91, 39.58], [10.29, 6.07, 38.99], [1.47, 13.27, 38.21], [8.52, 4.54, 37.59], [8.52, 8.65, 37.44], [10.28, 2.45, 37.03], [10.28, 6.86, 36.2], [10.28, 11.29, 35.39], [8.52, 5.05, 34.97], [8.52, 9.19, 34.8], [8.52, 0.53, 34.28], [10.28, 7.63, 33.39], [10.28, 12.85, 32.9], [10.29, 3.17, 32.5], [8.52, 10.7, 32.27], [8.51, 1.19, 31.5], [1.46, 5.94, 30.0], [10.27, 13.28, 30.23], [10.26, 3.77, 29.95], [1.47, 2.11, 28.74], [1.48, 11.48, 43.72], [3.24, 9.9, 42.33], [3.23, 0.38, 42.22], [1.47, 7.79, 42.33], [1.47, 12.49, 40.97], [1.47, 3.06, 40.17], [3.23, 10.61, 39.8], [3.23, 0.91, 39.58], [3.24, 6.07, 38.99], [4.99, 13.27, 38.21], [1.48, 4.54, 37.59], [1.47, 8.65, 37.44], [3.23, 2.45, 37.03], [3.23, 6.86, 36.2], [3.23, 11.29, 35.39], [1.47, 5.04, 34.97], [1.47, 9.19, 34.8], [1.47, 0.55, 34.26], [3.23, 7.63, 33.39], [3.23, 12.85, 32.9], [3.23, 3.17, 32.48], [1.47, 10.7, 32.29], [1.45, 1.16, 31.49], [5.04, 5.93, 30.02], [3.24, 13.29, 30.23], [3.27, 3.78, 29.93], [5.02, 2.06, 28.74], [5.0, 11.48, 43.72], [6.76, 9.9, 42.33], [6.76, 0.38, 42.22], [5.0, 7.79, 42.33], [4.99, 12.49, 40.97], [5.0, 3.06, 40.17], [6.76, 10.61, 39.8], [6.75, 0.91, 39.58], [6.76, 6.07, 38.99], [8.52, 13.27, 38.21], [5.0, 4.54, 37.59], [4.99, 8.65, 37.44], [6.76, 2.45, 37.03], [6.76, 6.86, 36.2], [6.76, 11.29, 35.39], [4.99, 5.05, 34.97], [5.0, 9.19, 34.8], [4.99, 0.54, 34.27], [6.76, 7.63, 33.39], [6.76, 12.84, 32.91], [6.76, 3.14, 32.56], [4.99, 10.7, 32.28], [5.01, 1.18, 31.5], [8.48, 5.93, 29.98], [6.76, 13.29, 30.24], [6.77, 3.74, 30.02], [8.51, 2.06, 28.74]], "largest_force_eV_per_A": 0.077}, "run_times": ["structure search with the learned potential PET-MAD and D3 (153 atoms): 249 s on 16 vCPUs (AMD EPYC).", "r²SCAN+rVV10 potentials and edges of a bulk crystal in our DFT code (12 atoms): 6 s on 16 vCPUs (AMD EPYC).", "HSE06 band edges of a bulk crystal in our DFT code (12 atoms): 20 s on 16 vCPUs (AMD EPYC).", "r²SCAN+rVV10 relaxation of a slab in our DFT code, 7 runs (72 to 153 atoms): 97 to 1,929 s each on 16 vCPUs (AMD EPYC, Intel Xeon).", "r²SCAN+rVV10 single point of a slab in our DFT code, 7 runs (72 to 153 atoms): 56 to 1,285 s each on 16 vCPUs (AMD EPYC, Intel Xeon)."]}